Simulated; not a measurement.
{"material": "P-3m1 MgCl₂(0001) on F-43m ZnSe(110)", "family": "junctions of semiconductors and insulators", "design": {"substrate": "ZnSe", "film": "MgCl2", "fit": 1}, "method": "One abrupt interface between two stoichiometric slabs in vacuum, at 0 K, with the film strained to the substrate. Each crystal was relaxed beforehand in r²SCAN+rVV10 in VASP. The learned potential PET-MAD ranked its faces and endings, and with D3 chose the arrangement, and but for a ferromagnet set the film's thinning and inner displacements and each slab's far face, which DFT holds as they are. r²SCAN+rVV10 in our DFT code (PAW, 480 eV, dipole correction) relaxed up to 6 Å on each side of the interface, and the same atoms of each slab alone, for up to three pairs of endings. The values are those of the pair with the highest work of separation less what its two cuts cost in the potential. Band edges are those of the unstrained bulk crystals in HSE06, plus any spin–orbit shift from r²SCAN in VASP, lined up by the atoms' potentials in each slab's middle, and followed to the interface along any field there.", "check_against_measurements": {"summary": "The valence offsets were compared with published measurements on 103 pairs, whatever face was measured, and the conduction offsets on 40, many of them derived from measured gaps. They were 0.91 and 0.93 eV off (root mean square). Half of the valence offsets were within 0.38 eV, but 19 missed by over 1 eV, and the worst by 3.9 eV. Sorted afterwards, those with a face that is said to be made neutral by a partly filled plane, or with a warning of a field, did no better than predicting no change, and those with a gap of over 6 eV were about 1.2 eV off. The work and the dipole are unchecked. About a fifth of the library was added after this comparison: most of its magnets, ordered alloys and semimetals, every crystal of over 24 atoms, and those with Pr, Nd or a noble gas.", "properties": {"valence offset": {"bar": "missed, with a mean error in a change of 0.92 eV, against a bar of 0.35 and 1.76 for predicting no change", "least_change_taken_as_resolved": "0.95 eV"}, "conduction offset": {"bar": "missed, with a mean error in a change of 0.70 eV, against a bar of 0.35 and 1.42 for predicting no change", "least_change_taken_as_resolved": "0.95 eV"}}}, "known_limit": "Our DFT code often warns that a k-mesh, which is shifted off Γ, lacks the crystal's symmetry. For 107 bulk crystals with that warning, the HSE06 gaps were within 0.1 eV of VASP's. Its effect on the slabs is untested.", "warnings": ["Nothing tests whether the two crystals would react, or whether this interface could be grown. Other faces, endings or oxygen contents can give very different values."], "substrate": {"formula": "ZnSe", "space_group": "F-43m", "lattice_lengths_A": [5.645, 5.645, 5.645], "face": "(110)", "cells_in_the_ending": 1, "outer_planes_before_relaxing": "ZnSe, ZnSe at 2.0 Å", "hse06_gap_eV": 2.34, "spin_orbit_coupling_included": true, "bare_ionisation_energy_eV": 6.18, "bare_electron_affinity_eV": 3.84}, "film": {"formula": "MgCl2", "space_group": "P-3m1", "lattice_lengths_A": [3.615, 3.615, 5.845], "face": "(0001)", "cells_in_the_ending": 1, "outer_planes_before_relaxing": "Cl, Mg at 1.4 Å, Cl at 2.7 Å", "hse06_gap_eV": 7.0, "spin_orbit_coupling_included": false, "bare_ionisation_energy_eV": 8.94, "bare_electron_affinity_eV": 1.94}, "fit": "10 cells of MgCl₂(0001) on 5 of ZnSe(110), with [14-50] along [1-11], in 112.7 Å² and 220 atoms; the film is strained by +4.5% and −4.7% in the plane and +0.4% along its normal", "values": {"valence_offset_eV": -2.82, "conduction_offset_eV": 1.84, "work_of_separation_J_per_m2": 0.15, "shortest_distance_across_A": 3.42, "interface_dipole_eV": -0.06, "alignment": "straddling (type I), with the lower conduction edge in ZnSe and the higher valence edge in ZnSe"}, "standard_errors": {}, "definitions": {"valence_offset_eV": "The film's valence edge less the substrate's.", "conduction_offset_eV": "The film's conduction edge less the substrate's.", "work_of_separation_J_per_m2": "The energy to part the interface into two relaxed slabs, with the film still strained.", "shortest_distance_across_A": "The shortest distance between an atom of the substrate and one of the film.", "interface_dipole_eV": "How far joining raises the film's levels against the substrate's, from where a common vacuum level puts them."}, "search": ["the learned potential PET-MAD, with D3's dispersion, relaxed 32 placings, and has a work of separation of 0.18 J/m² for this one", "ZnSe ends, before relaxing and in one cell of its face, in ZnSe, ZnSe at 2.0 Å", "MgCl₂ ends, before relaxing and in one cell of its face, in Cl, Mg at 1.4 Å, Cl at 2.7 Å"], "other_endings": [], "bonding": "shortest distance across 3.42 Å (Cl–Se, the film's atom first); contacts within 1.17 times their covalent radii and 0.7 Å of both atoms' shortest: none", "structure": {"cell_A": [[-7.983, 5.645, 0.0], [-3.991, -11.289, 0.0], [0.0, 0.0, 56.0]], "symbols": "Zn Se Zn Se Zn Se Zn Se Zn Se Zn Se Zn Se Zn Se Zn Se Zn Se Zn Se Zn Se Zn Se Zn Se Zn Se Zn Se Zn Se Zn Se Zn Se Zn Se Zn Se Zn Se Zn Se Zn Se Zn Se Zn Se Zn Se Zn Se Zn Se Zn Se Zn Se Zn Se Zn Se Zn Se Zn Se Zn Se Zn Se Zn Se Zn Se Zn Se Zn Se Zn Se Zn Se Zn Se Zn Se Zn Se Zn Se Zn Se Zn Se Zn Se Cl Mg Cl Cl Mg Cl Cl Mg Cl Cl Mg Cl Cl Mg Cl Cl Mg Cl Cl Mg Cl Cl Mg Cl Cl Mg Cl Cl Mg Cl Cl Mg Cl Cl Mg Cl Cl Mg Cl Cl Mg Cl Cl Mg Cl Cl Mg Cl Cl Mg Cl Cl Mg Cl Cl Mg Cl Cl Mg Cl Cl Mg Cl Cl Mg Cl Cl Mg Cl Cl Mg Cl Cl Mg Cl Cl Mg Cl Cl Mg Cl Cl Mg Cl Cl Mg Cl Cl Mg Cl Cl Mg Cl Cl Mg Cl Cl Mg Cl Cl Mg Cl Cl Mg Cl Cl Mg Cl Cl Mg Cl Cl Mg Cl Cl Mg Cl Cl Mg Cl", "substrate_atoms": 100, "positions_from_the_learned_potential_A": [[-5.99, -2.41, 7.75], [-3.99, -1.29, 7.11], [-7.98, -5.66, 9.18], [-5.99, -4.24, 9.28], [-5.99, -2.81, 11.28], [-7.98, -1.39, 11.24], [-7.98, -5.64, 13.25], [-5.99, -4.23, 13.25], [-5.99, -2.82, 15.25], [-7.98, -1.41, 15.25], [-7.98, -5.64, 17.24], [-5.99, -4.23, 17.24], [-5.99, -2.82, 19.24], [-7.98, -1.41, 19.24], [-7.98, -5.64, 21.22], [-5.99, -4.22, 21.25], [-5.99, -2.84, 23.31], [-7.99, -1.41, 23.22], [-7.99, -5.25, 24.76], [-5.99, -4.13, 25.35], [-5.99, 3.24, 7.75], [-7.99, -6.93, 7.11], [-7.98, -0.01, 9.18], [-5.99, 1.41, 9.28], [-5.99, 2.83, 11.28], [-7.98, 4.25, 11.24], [-7.98, -0.0, 13.25], [-5.99, 1.41, 13.25], [-5.99, 2.82, 15.25], [-7.98, 4.23, 15.25], [-7.98, -0.0, 17.24], [-5.99, 1.41, 17.24], [-5.99, 2.82, 19.24], [-7.98, 4.23, 19.24], [-7.98, 0.01, 21.22], [-5.99, 1.43, 21.25], [-5.98, 2.81, 23.31], [-7.98, 4.23, 23.21], [-7.98, 0.42, 24.76], [-5.98, 1.54, 25.37], [-2.0, -2.41, 7.75], [-7.99, 4.36, 7.11], [-3.99, -5.66, 9.18], [-2.0, -4.24, 9.28], [-1.99, -2.81, 11.28], [-3.99, -1.39, 11.24], [-3.99, -5.64, 13.25], [-2.0, -4.23, 13.25], [-2.0, -2.82, 15.25], [-3.99, -1.41, 15.25], [-3.99, -5.64, 17.24], [-2.0, -4.23, 17.24], [-2.0, -2.82, 19.24], [-3.99, -1.41, 19.24], [-3.99, -5.64, 21.22], [-2.0, -4.22, 21.24], [-2.0, -2.83, 23.28], [-4.0, -1.41, 23.21], [-3.99, -5.24, 24.75], [-2.0, -4.09, 25.33], [-5.99, -8.05, 7.75], [-3.99, -6.93, 7.11], [-3.99, -0.01, 9.18], [-2.0, 1.41, 9.28], [-5.99, -8.46, 11.28], [-7.98, -7.04, 11.24], [-3.99, -0.0, 13.25], [-2.0, 1.41, 13.25], [-5.99, -8.47, 15.25], [-7.98, -7.06, 15.25], [-3.99, -0.0, 17.24], [-2.0, 1.41, 17.24], [-5.99, -8.47, 19.24], [-7.98, -7.06, 19.24], [-3.99, 0.02, 21.22], [-5.99, -9.86, 21.25], [-5.99, -8.49, 23.32], [-7.98, -7.07, 23.21], [-3.99, 0.4, 24.77], [-5.98, -9.77, 25.38], [-9.98, -2.41, 7.75], [-7.99, -1.29, 7.11], [-7.98, 5.63, 9.18], [-9.98, -4.24, 9.28], [-9.98, -2.81, 11.28], [-3.99, -7.04, 11.24], [0.0, 0.0, 13.25], [-9.98, -4.23, 13.25], [-9.98, -2.82, 15.25], [-3.99, -7.06, 15.25], [0.0, 0.0, 17.24], [-9.98, -4.23, 17.24], [-9.98, -2.82, 19.24], [-3.99, -7.06, 19.24], [-11.97, -5.63, 21.22], [-9.97, -4.21, 21.25], [-9.98, -2.84, 23.32], [-3.99, -7.07, 23.21], [-3.99, -10.89, 24.77], [-9.98, -4.12, 25.38], [-5.28, -8.27, 48.89], [-6.75, -6.78, 47.51], [-7.43, -8.69, 46.14], [-5.36, -8.4, 43.07], [-6.83, -6.91, 41.7], [-3.51, 2.48, 40.32], [-5.36, -8.4, 37.2], [-6.83, -6.91, 35.83], [-3.51, 2.48, 34.46], [-5.44, -8.54, 31.34], [-6.92, -7.06, 29.98], [-3.62, 2.33, 28.61], [-9.67, -3.76, 48.89], [-3.16, -7.91, 47.51], [-3.83, -9.82, 46.14], [-9.75, -3.89, 43.07], [-3.24, -8.04, 41.7], [-3.91, -9.94, 40.32], [-9.75, -3.89, 37.2], [-3.24, -8.04, 35.83], [-3.91, -9.94, 34.46], [-9.83, -4.03, 31.35], [-3.32, -8.18, 29.98], [-3.99, -10.08, 28.6], [-0.49, -0.37, 48.89], [-1.96, 1.12, 47.51], [-2.64, -0.78, 46.14], [-0.57, -0.5, 43.07], [-2.04, 0.99, 41.7], [-2.71, -0.91, 40.32], [-0.57, -0.5, 37.2], [-2.04, 0.99, 35.83], [-2.71, -0.91, 34.46], [-0.65, -0.62, 31.36], [-2.13, 0.85, 29.98], [-2.81, -1.06, 28.62], [-3.29, -2.63, 48.89], [-4.76, -1.14, 47.51], [-5.43, -3.04, 46.14], [-3.37, -2.76, 43.07], [-4.84, -1.27, 41.7], [-5.51, -3.17, 40.32], [-3.37, -2.76, 37.2], [-4.84, -1.27, 35.83], [-5.51, -3.17, 34.46], [-3.43, -2.89, 31.42], [-4.92, -1.41, 30.07], [-5.57, -3.3, 28.7], [-6.08, -4.88, 48.89], [-7.55, -3.4, 47.51], [-8.22, -5.3, 46.14], [-6.16, -5.02, 43.07], [-7.63, -3.53, 41.7], [-8.3, -5.42, 40.32], [-6.16, -5.02, 37.2], [-7.63, -3.53, 35.83], [-8.3, -5.42, 34.46], [-6.26, -5.17, 31.38], [-7.71, -3.66, 30.02], [-8.37, -5.56, 28.59], [-8.87, -7.14, 48.89], [-10.35, -5.65, 47.51], [-7.03, 3.73, 46.14], [-8.95, -7.27, 43.07], [-10.42, -5.78, 41.7], [-7.1, 3.61, 40.32], [-8.95, -7.27, 37.2], [-10.42, -5.78, 35.83], [-7.1, 3.61, 34.46], [-9.04, -7.4, 31.34], [-10.51, -5.93, 29.98], [-7.21, 3.46, 28.6], [-7.68, 1.89, 48.89], [-1.17, -2.27, 47.51], [-1.84, -4.17, 46.14], [-7.76, 1.76, 43.07], [-1.24, -2.4, 41.7], [-1.91, -4.29, 40.32], [-7.76, 1.76, 37.2], [-1.24, -2.4, 35.83], [-1.91, -4.29, 34.46], [-7.82, 1.64, 31.39], [-1.33, -2.53, 30.03], [-2.0, -4.46, 28.72], [-2.49, -6.01, 48.89], [-3.96, -4.53, 47.51], [-4.63, -6.43, 46.14], [-2.57, -6.15, 43.07], [-4.04, -4.65, 41.7], [-4.71, -6.55, 40.32], [-2.57, -6.15, 37.2], [-4.04, -4.65, 35.83], [-4.71, -6.55, 34.46], [-2.66, -6.31, 31.41], [-4.13, -4.8, 30.07], [-4.78, -6.67, 28.6], [-4.08, 0.76, 48.89], [-5.56, 2.25, 47.51], [-6.23, 0.34, 46.14], [-4.17, 0.63, 43.07], [-5.63, 2.12, 41.7], [-6.31, 0.22, 40.32], [-4.17, 0.63, 37.2], [-5.63, 2.12, 35.83], [-6.31, 0.22, 34.46], [-4.23, 0.51, 31.38], [-5.73, 1.98, 30.0], [-6.4, 0.05, 28.67], [-6.88, -1.5, 48.89], [-8.35, -0.01, 47.51], [-9.02, -1.91, 46.14], [-6.96, -1.63, 43.07], [-8.43, -0.14, 41.7], [-9.1, -2.04, 40.32], [-6.96, -1.63, 37.2], [-8.43, -0.14, 35.83], [-9.1, -2.04, 34.46], [-7.05, -1.78, 31.42], [-8.52, -0.29, 30.09], [-9.16, -2.16, 28.63]], "relaxed_positions_A": [[-5.99, -2.41, 7.75], [-3.99, -1.29, 7.11], [-7.98, -5.66, 9.18], [-5.99, -4.24, 9.28], [-5.99, -2.81, 11.28], [-7.98, -1.39, 11.24], [-7.98, -5.64, 13.25], [-5.99, -4.23, 13.25], [-5.99, -2.82, 15.25], [-7.98, -1.41, 15.25], [-7.98, -5.64, 17.24], [-5.99, -4.23, 17.24], [-5.99, -2.82, 19.24], [-7.98, -1.41, 19.24], [-7.98, -5.63, 21.21], [-5.99, -4.21, 21.25], [-5.99, -2.84, 23.31], [-7.98, -1.41, 23.21], [-7.99, -5.25, 24.75], [-6.0, -4.13, 25.36], [-5.99, 3.24, 7.75], [-7.99, -6.93, 7.11], [-7.98, -0.01, 9.18], [-5.99, 1.41, 9.28], [-5.99, 2.83, 11.28], [-7.98, 4.25, 11.24], [-7.98, 0.0, 13.25], [-5.99, 1.41, 13.25], [-5.99, 2.82, 15.25], [-7.98, 4.23, 15.25], [-7.98, 0.0, 17.24], [-5.99, 1.41, 17.24], [-5.99, 2.82, 19.24], [-7.98, 4.23, 19.24], [-7.98, 0.01, 21.21], [-5.99, 1.43, 21.25], [-5.99, 2.8, 23.31], [-7.98, 4.23, 23.2], [-7.98, 0.42, 24.75], [-5.98, 1.54, 25.38], [-2.0, -2.41, 7.75], [-7.99, 4.36, 7.11], [-3.99, -5.66, 9.18], [-2.0, -4.24, 9.28], [-1.99, -2.81, 11.28], [-3.99, -1.39, 11.24], [-3.99, -5.64, 13.25], [-2.0, -4.23, 13.25], [-2.0, -2.82, 15.25], [-3.99, -1.41, 15.25], [-3.99, -5.64, 17.24], [-2.0, -4.23, 17.24], [-2.0, -2.82, 19.24], [-3.99, -1.41, 19.24], [-3.99, -5.64, 21.21], [-2.0, -4.22, 21.24], [-2.0, -2.83, 23.28], [-4.0, -1.41, 23.2], [-3.99, -5.24, 24.74], [-2.0, -4.09, 25.34], [-5.99, -8.05, 7.75], [-3.99, -6.93, 7.11], [-3.99, -0.01, 9.18], [-2.0, 1.41, 9.28], [-5.99, -8.46, 11.28], [-7.98, -7.04, 11.24], [-3.99, 0.0, 13.25], [-2.0, 1.41, 13.25], [-5.99, -8.47, 15.25], [-7.98, -7.06, 15.25], [-3.99, 0.0, 17.24], [-2.0, 1.41, 17.24], [-5.99, -8.47, 19.24], [-7.98, -7.06, 19.24], [-3.99, 0.02, 21.21], [-5.99, -9.86, 21.25], [-5.99, -8.49, 23.32], [-7.98, -7.07, 23.2], [-3.99, 0.4, 24.76], [-5.98, -9.76, 25.39], [-9.98, -2.41, 7.75], [-7.99, -1.29, 7.11], [-7.98, 5.63, 9.18], [-9.98, -4.24, 9.28], [-9.98, -2.81, 11.28], [-3.99, -7.04, 11.24], [0.0, 0.0, 13.25], [-9.98, -4.23, 13.25], [-9.98, -2.82, 15.25], [-3.99, -7.06, 15.25], [0.0, 0.0, 17.24], [-9.98, -4.23, 17.24], [-9.98, -2.82, 19.24], [-3.99, -7.06, 19.24], [-11.97, -5.63, 21.21], [-9.97, -4.21, 21.26], [-9.98, -2.84, 23.32], [-3.99, -7.07, 23.2], [-3.99, -10.89, 24.75], [-9.98, -4.12, 25.39], [-5.27, -8.26, 48.91], [-6.75, -6.78, 47.53], [-7.42, -8.68, 46.17], [-5.36, -8.4, 43.09], [-6.82, -6.9, 41.72], [-3.5, 2.49, 40.35], [-5.36, -8.4, 37.23], [-6.82, -6.9, 35.86], [-3.5, 2.49, 34.49], [-5.44, -8.54, 31.35], [-6.92, -7.05, 29.98], [-3.62, 2.34, 28.62], [-9.66, -3.75, 48.91], [-3.15, -7.9, 47.53], [-3.83, -9.81, 46.17], [-9.75, -3.88, 43.09], [-3.23, -8.03, 41.72], [-3.9, -9.93, 40.35], [-9.75, -3.88, 37.23], [-3.23, -8.03, 35.86], [-3.9, -9.93, 34.49], [-9.84, -4.03, 31.37], [-3.32, -8.18, 29.99], [-4.0, -10.08, 28.61], [-0.48, -0.36, 48.91], [-1.96, 1.13, 47.53], [-2.63, -0.78, 46.17], [-0.57, -0.49, 43.09], [-2.03, 1.0, 41.72], [-2.71, -0.9, 40.35], [-0.57, -0.49, 37.23], [-2.03, 1.0, 35.86], [-2.71, -0.9, 34.49], [-0.65, -0.62, 31.38], [-2.13, 0.85, 29.98], [-2.81, -1.06, 28.63], [-3.28, -2.62, 48.91], [-4.75, -1.13, 47.53], [-5.42, -3.03, 46.17], [-3.36, -2.75, 43.09], [-4.83, -1.26, 41.72], [-5.5, -3.16, 40.35], [-3.36, -2.75, 37.23], [-4.83, -1.26, 35.86], [-5.5, -3.16, 34.49], [-3.44, -2.89, 31.44], [-4.92, -1.41, 30.08], [-5.57, -3.3, 28.72], [-6.07, -4.88, 48.91], [-7.54, -3.39, 47.53], [-8.22, -5.29, 46.17], [-6.15, -5.01, 43.09], [-7.62, -3.52, 41.72], [-8.29, -5.42, 40.35], [-6.15, -5.01, 37.23], [-7.62, -3.52, 35.86], [-8.29, -5.42, 34.49], [-6.26, -5.18, 31.4], [-7.71, -3.66, 30.02], [-8.37, -5.56, 28.6], [-8.87, -7.14, 48.91], [-10.34, -5.65, 47.53], [-7.02, 3.74, 46.17], [-8.95, -7.27, 43.09], [-10.42, -5.78, 41.72], [-7.1, 3.62, 40.35], [-8.95, -7.27, 37.23], [-10.42, -5.78, 35.86], [-7.1, 3.62, 34.49], [-9.04, -7.4, 31.36], [-10.51, -5.93, 29.98], [-7.21, 3.46, 28.62], [-7.67, 1.9, 48.91], [-1.16, -2.26, 47.53], [-1.83, -4.16, 46.17], [-7.75, 1.77, 43.09], [-1.24, -2.39, 41.72], [-1.91, -4.29, 40.35], [-7.75, 1.77, 37.23], [-1.24, -2.39, 35.86], [-1.91, -4.29, 34.49], [-7.82, 1.64, 31.42], [-1.33, -2.53, 30.04], [-2.0, -4.46, 28.74], [-2.48, -6.01, 48.91], [-3.95, -4.52, 47.53], [-4.63, -6.42, 46.17], [-2.56, -6.14, 43.09], [-4.03, -4.65, 41.72], [-4.7, -6.54, 40.35], [-2.56, -6.14, 37.23], [-4.03, -4.65, 35.86], [-4.7, -6.54, 34.49], [-2.67, -6.32, 31.43], [-4.12, -4.8, 30.08], [-4.78, -6.67, 28.62], [-4.08, 0.77, 48.91], [-5.55, 2.26, 47.53], [-6.22, 0.35, 46.17], [-4.16, 0.64, 43.09], [-5.63, 2.13, 41.72], [-6.3, 0.23, 40.35], [-4.16, 0.64, 37.23], [-5.63, 2.13, 35.86], [-6.3, 0.23, 34.49], [-4.23, 0.51, 31.39], [-5.72, 1.98, 30.0], [-6.41, 0.05, 28.69], [-6.87, -1.49, 48.91], [-8.34, -0.0, 47.53], [-9.02, -1.9, 46.17], [-6.95, -1.62, 43.09], [-8.42, -0.13, 41.72], [-9.09, -2.03, 40.35], [-6.95, -1.62, 37.23], [-8.42, -0.13, 35.86], [-9.09, -2.03, 34.49], [-7.05, -1.78, 31.44], [-8.51, -0.29, 30.09], [-9.16, -2.16, 28.65]], "largest_force_eV_per_A": 0.022}, "run_times": ["structure search with the learned potential PET-MAD and D3 (220 atoms): 268 s on 16 vCPUs (AMD EPYC).", "r²SCAN+rVV10 potentials and edges of a bulk crystal in our DFT code, 2 runs (2 to 3 atoms): 4 to 5 s each on 16 vCPUs (AMD EPYC, Intel Xeon).", "HSE06 band edges of a bulk crystal in our DFT code, 2 runs (2 to 3 atoms): 5 to 6 s each on 16 vCPUs (AMD EPYC).", "r²SCAN+rVV10 relaxation of a slab in our DFT code, 3 runs (100 to 220 atoms): 45 to 527 s each on 16 vCPUs (AMD EPYC, Intel Xeon).", "r²SCAN+rVV10 single point of a slab in our DFT code, 3 runs (100 to 220 atoms): 85 to 286 s each on 16 vCPUs (AMD EPYC, Intel Xeon)."]}